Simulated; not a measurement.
{"reaction": "Rh(EtCp)(CO)2 + F → Rh(cyclo[C(CHCH3)CHCHCHCH])(CO)2 + HF", "what": "Abstraction in the gas: F takes H from C.", "abbreviations": {"EtCp": "ethylcyclopentadienyl, C7H9"}, "about": "One reaction of two uncharged molecules in the gas. The first is a precursor for atomic layer or chemical vapour deposition, a fragment of one or the product of its earlier exchanges, and the other a co-reactant, etchant, by-product or radical that it may meet. Such reactions run where doses overlap, and are only analogues of those on a surface. The reaction was listed by rule, so the same pair may react faster in another way, and its molecules may never have been made. Each is taken as a monomer, though some, such as BH3 and many of Al's, dimerise. Formulas show which atoms are joined, and no multiple bonds.", "method": {"program": "PySCF 2.15.1, in Gaussian basis sets with density fitting. Elements beyond Kr have scalar-relativistic core potentials, and lighter ones no relativity.", "search": "The learned potential OrbMol-v2 searched each molecule's shapes, conformers and spins. It sought the path from random guesses with the bonds half made, and by drawing the free molecules together, and followed each saddle down on both sides. Isomers of one complex are taken to interconvert freely.", "structures": "The lowest few forms of each molecule and the lowest path's saddles were relaxed in ωB97X-D3(BJ), in def2-TZVP with def2-SVP on C and H. So were that path's intermediates, and the reactants' complex and the deepest one where the potential binds them by over 34 kJ/mol, in one whole spin. That functional also gave the harmonic vibrations (by finite differences), the dipoles, the Mayer bond orders and the Hirshfeld charges, whose free atoms are spherical, spin-restricted Hartree–Fock ones.", "energies": "Single points on those structures in def2-TZVPD, with no counterpoise correction. ωB97M-V is the main method, and each molecule has the spin that is lowest in it. Open shells are unrestricted, and so is a singlet saddle, pair's complex or molecule with a partly filled d shell, where ωB97X-D3(BJ) finds that lower. Those states were tested for stability only in that functional, from which the others start. The d⁰ molecules of Cr, Ru and Os were tested too, unless a doubt says otherwise, but are taken as open shells only where all four functionals prefer that by 8 kJ/mol or more, since exact exchange favours it. Other singlet molecules are restricted and untested. r²SCAN has no exact exchange, and usually puts barriers too low. Spin–orbit coupling is left out, but for the levels of free O, OH and halogen atoms, which are from separate first-order PBE0 runs in our DFT code.", "thermal_terms": "Ideal gases at 1 bar, of rigid rotors with unscaled harmonic vibrations, each in one conformer. The entropy of modes under about 100 cm⁻¹ is damped by Grimme's formula. All the methods share these terms.", "rates": "Transition-state theory from the free reactants over each saddle, with Eckart's tunnelling. That is in series with their meeting, as hard spheres 5 Å across, and with the products' parting, by detailed balance with such a meeting (or for a single product, with its falling apart at kT/h). They're forward rates, in the limit of high pressure, with any complex in a steady state. An error of 10 kJ/mol changes one eightfold at 300 °C. The shared entropies' error can be tenfold too, and isn't in the spread."}, "known_errors": ["Against measurements on small molecules, ωB97M-V missed three of our five marks. Its reaction enthalpies are off by 7 kJ/mol on average (8%) in 27 cases with no transition metal, which passed, and by 20 (24%) in 14 with one, which missed. Its 16 rates of abstraction are off threefold on average, which passed. Its 12 other rates are off twentyfold, and their changes between like cases by 106%, which missed. The worst are its only two of transition metals: Ti(NMe2)4 with NH3 is ten million times too slow, for no known reason, and Fe(CO)4 with H2, which changes spin, 20,000 times too fast. Its 20 activation energies are off by 7 kJ/mol (42%), which missed. In that order CCSD(T), which lacks that Ti case, is off by 6%, 16%, elevenfold, eightfold and 21%. Four more cases have no calculated rate. Nearly all the rates are of silanes and germanes, and none is of Mo, W, Ru, Rh or Ir, nor of an exchange between centres, a silylation, an addition to an oxo or a transfer of O.", "In 47 random cases with a rate, most of them small, a separate search from other random starts gave one over ten times higher in 1 (2%), by 300,000 times, and over ten times lower in 2.", "DFT refines only the potential's lowest saddle for a stage, unless that fails. "], "molecules": {"Rh(EtCp)(CO)2": {"spin": "singlet", "reacting_bonds": ["C–H 1.10 Å, order 0.94"], "charges_e": ["Rh +0.21", "C -0.07"], "dipole_D": 2.66, "symmetry_number": 1}, "F": {"spin": "doublet", "dipole_D": 0.0, "symmetry_number": 1}, "Rh(cyclo[C(CHCH3)CHCHCHCH])(CO)2": {"spin": "doublet", "charges_e": ["Rh +0.21"], "dipole_D": 2.26, "symmetry_number": 1}, "HF": {"spin": "singlet", "reacting_bonds": ["F–H 0.93 Å, order 0.97"], "charges_e": ["F -0.22"], "dipole_D": 1.9, "symmetry_number": 1}}, "reaction_enthalpy_at_298_K_kJ_mol": {"ωB97M-V": -191.1, "PW6B95-D3(BJ)": -201.7, "PBE0-D3(BJ)": -198.7, "r²SCAN-D4": -213.6, "range": "22.5 kJ/mol, 11% of their mean size", "signs": "agree"}, "of_which_zero_point_kJ_mol": -13.5, "reaction_entropy_at_298_K_J_mol_K": 25.2, "ωB97M-V_reaction_free_energy_at_1_bar_kJ_mol": {"100 °C": -200.4, "200 °C": -202.9, "300 °C": -205.5, "400 °C": -208.0}, "paths": [{"whole_spin": "doublet", "tries": 88, "path": "The lowest found. A lower one may exist.", "stages": [{"no_barrier": "On the potential the free reactants can fall together into the products' complex with no barrier. ωB97X-D3(BJ) single points at 18 places on that approach, from +7 to -182 kJ/mol over those molecules in their lowest spins, show none over 4 kJ/mol, though one between two of them wouldn't show, and that functional and basis tend to bind more than ωB97M-V does."}], "lowest_complexes_found": [{"what": "the products' complex", "enthalpy_over_the_free_reactants_at_298_K_kJ_mol": {"ωB97M-V": -217.9, "PW6B95-D3(BJ)": -225.5, "PBE0-D3(BJ)": -226.1, "r²SCAN-D4": -243.5, "range": "25.6 kJ/mol, 11% of their mean size", "signs": "agree"}, "entropy_at_298_K_J_mol_K": -96.2, "parting": ["C–H 3.19 Å, order 0.00"], "forming": ["F–H 0.95 Å, order 0.92"], "charge_on_the_first_reactants_atoms_e": 0.24, "spin_on_them": 0.99}, {"what": "the reactants' complex", "enthalpy_over_the_free_reactants_at_298_K_kJ_mol": {"ωB97M-V": -199.2, "PW6B95-D3(BJ)": -194.0, "PBE0-D3(BJ)": -180.7, "r²SCAN-D4": -201.1, "range": "20.4 kJ/mol, 11% of their mean size", "signs": "agree"}, "entropy_at_298_K_J_mol_K": -118.7, "parting": ["C–H 1.10 Å, order 0.92"], "forming": ["F–H 2.62 Å, order 0.00"], "other_bonds_between_the_two": ["Rh–F 2.21 Å, order 0.61"], "charge_on_the_first_reactants_atoms_e": 0.45, "spin_on_them": 0.78}]}], "rates": {"no_saddle": "The methods enter only by the reaction's free energy, so their agreement says nothing of the rate's error.", "°C": [100, 200, 300, 400], "log10_rate_constant_cm3_per_molecule_and_s": {"hard spheres": [-9.3, -9.2, -9.2, -9.2]}, "ωB97M-V_log10_chance_per_collision": [0.0, 0.0, 0.0, 0.0], "ωB97M-V_limited_at_300_°C_by": "the reactants' meeting, so this is only a ceiling, and the need to line up can make the real rate far lower"}, "run_times": ["search over shapes, conformers and spins, with the learned potential OrbMol-v2, 3 runs (2 to 21 atoms): 12 to 160 s each on 4 vCPUs (AMD EPYC).", "ωB97X-D3(BJ) relaxations and vibrations, and single points in four functionals, in PySCF, 2 runs (20 to 21 atoms): 4,668 to 8,826 s each on 8 vCPUs (AMD EPYC).", "ωB97X-D3(BJ) relaxations and vibrations, and single points in four functionals, in PySCF, 2 runs (1 to 2 atoms): 7 to 10 s each on 4 vCPUs (AMD EPYC, Intel Xeon).", "search for a reaction's path, with the learned potential OrbMol-v2 (22 atoms): 755 s on 16 vCPUs (AMD EPYC).", "ωB97X-D3(BJ) single points along a path, in PySCF (22 atoms): 2,749 s on 16 vCPUs (AMD EPYC).", "ωB97X-D3(BJ) relaxation of a complex, its vibrations, and single points in four functionals, in PySCF, 2 runs (22 atoms): 2,660 to 4,181 s each on 16 vCPUs (AMD EPYC, Intel Xeon)."]}